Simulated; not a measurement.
{"property": "segregation of a dopant, solute or vacancy to a planar fault", "host": "Nb", "host_structure": "bcc", "fault": "top of the slip by 1/2[1 -1 1] on (1 1 0)", "guest": "S on a site of Nb", "series": ["Guests on sites of Nb at the top of the slip by 1/2[1 -1 1] on (1 1 0) in bcc Nb"], "definition": "A segregation energy is that of the cell with the guest at a site, less that with it at the reference, 10.6 Å from the fault's middle. A negative one means that the fault binds the guest. The crystal has slipped by 0.50 of the vector, where its energy is highest, so a negative one lowers the barrier to slip.", "method": "r²SCAN, with plane waves and PAW, in a fixed periodic cell of 108 sites, in which the faults lie 21 Å apart and the guest 9.3 Å from its images. The learned potential PET-MAD, which knows no charge, relaxed 15 starts, with the guest or its neighbours pushed off each site. r²SCAN relaxed every atom, from each ideal site and from a form off it, keeping each start's symmetry, with each atomic plane's centre held sideways. The plane waves faded out smoothly about a cutoff of 330 eV, with Gaussian smearing of 0.2 eV, and energies are taken to zero width. It was relaxed on 4×3×1 k-points, and its energy is on 7×6×2 (generalised). The DFT code's search for lower electronic states ran on each final structure, on the coarser mesh, and included magnetic ones. PBEsol and RPBE repeated the main sites as single points on r²SCAN's structures, at 300 and 300 eV. The structures were scaled by 0.991 for PBEsol and 1.008 for RPBE, which brings the pure host to that functional's own volume. There is no spin–orbit coupling, and no vibration or temperature. Neighbours are listed out to 3.49 Å, or to 1.22 times the nearest one's distance if that is more.", "known_errors": "These segregation energies haven't been checked against measurements. Wider or longer cells, or denser k-meshes, moved the energies of ten substitutional solutes in nonmagnetic elemental metals by 0.005 eV (5%) on average, and at most by 0.02. Larger cells weren't tried in compounds. A search with three times the starts and no symmetry changed one of 13 cases drawn at random, none of them an interstitial, by over 0.01 eV. That was Ni in TiN, by 0.06, which can leave its site in several directions. A metal's expansion is an estimate, corrected by the finer mesh's stress and a guessed stiffness, and can differ by 0.05 Å from its relaxed structure's.", "doubts": ["Some of these results are doubtful; see the notes after them."], "segregation_energy_on_the_site_nearest_the_fault's_middle_eV": {"r2SCAN": -0.688, "PBEsol": -0.621, "RPBE": -0.605}, "agreement": "The methods agree on the sign. They span 0.083, or 13% of their mean size.", "sites": [{"height_ang": -1.25, "segregation_energy_eV": {"r2SCAN": -0.688, "PBEsol": -0.621, "RPBE": -0.605}, "r2SCAN": {"without_the_guest": {"neighbours_ang": "4 Nb at 2.861, 2 Nb at 2.868, 2 Nb at 2.882, 2 Nb at 3.304, 2 Nb at 3.310", "bader_charge_e": -0.02}, "neighbours_ang": "3 Nb at 2.572, 1 Nb at 2.592, 1 Nb at 2.816, 1 Nb at 2.850, 1 Nb at 2.977, 1 Nb at 3.012, 1 Nb at 3.094, 1 Nb at 3.124", "move_off_the_site_ang": 0.44, "bader_charge_e": -1.38, "segregation_on_the_coarser_mesh_eV": -0.696}}, {"height_ang": -3.6, "segregation_energy_eV": {"r2SCAN": 0.169, "PBEsol": 0.182, "RPBE": 0.14}, "r2SCAN": {"without_the_guest": {"neighbours_ang": "2 Nb at 2.846, 4 Nb at 2.861, 2 Nb at 2.868, 2 Nb at 3.291, 2 Nb at 3.304, 2 Nb at 3.310", "bader_charge_e": 0.02}, "neighbours_ang": "1 Nb at 2.516, 1 Nb at 2.591, 1 Nb at 2.774, 1 Nb at 2.799, 1 Nb at 2.883, 1 Nb at 2.917, 2 Nb at 2.948, 1 Nb at 3.136, 1 Nb at 3.217, 1 Nb at 3.313", "move_off_the_site_ang": 0.48, "bader_charge_e": -1.28, "segregation_on_the_coarser_mesh_eV": 0.182}}, {"height_ang": -5.91, "segregation_energy_eV": {"r2SCAN": 0.071}, "r2SCAN": {"without_the_guest": {"neighbours_ang": "2 Nb at 2.846, 6 Nb at 2.862, 2 Nb at 3.291, 4 Nb at 3.305", "bader_charge_e": 0.01}, "neighbours_ang": "1 Nb at 2.524, 1 Nb at 2.691, 1 Nb at 2.702, 1 Nb at 2.735, 1 Nb at 2.923, 1 Nb at 2.972, 1 Nb at 2.986, 1 Nb at 3.006, 1 Nb at 3.052, 1 Nb at 3.065, 1 Nb at 3.260", "move_off_the_site_ang": 0.46, "bader_charge_e": -1.29, "segregation_on_the_coarser_mesh_eV": 0.081}}, {"height_ang": -8.25, "segregation_energy_eV": {"r2SCAN": -0.022}, "r2SCAN": {"without_the_guest": {"neighbours_ang": "8 Nb at 2.862, 6 Nb at 3.305", "bader_charge_e": 0.0}, "neighbours_ang": "1 Nb at 2.548, 1 Nb at 2.612, 1 Nb at 2.779, 1 Nb at 2.794, 1 Nb at 2.868, 1 Nb at 2.878, 1 Nb at 2.977, 1 Nb at 2.986, 1 Nb at 3.097, 1 Nb at 3.217, 1 Nb at 3.259", "move_off_the_site_ang": 0.44, "bader_charge_e": -1.29, "segregation_on_the_coarser_mesh_eV": -0.02}}, {"height_ang": -10.59, "role": "the reference", "stands_at_eV": 0.0, "r2SCAN": {"without_the_guest": {"neighbours_ang": "8 Nb at 2.861, 6 Nb at 3.304", "bader_charge_e": 0.0}, "neighbours_ang": "1 Nb at 2.542, 1 Nb at 2.677, 1 Nb at 2.734, 1 Nb at 2.751, 1 Nb at 2.919, 1 Nb at 2.954, 1 Nb at 2.971, 1 Nb at 3.015, 1 Nb at 3.042, 1 Nb at 3.110, 1 Nb at 3.211", "move_off_the_site_ang": 0.41, "bader_charge_e": -1.29}}], "change_in_the_fault's_energy_for_each_percent_of_those_sites_mJ_per_m2": {"about": "It's an estimate for dilute guests spread at random, with no segregation. One part sums the energies on the 6 atomic planes of Nb nearest the fault, and is uncertain by about 2.7, from the reference alone. The other is from the fault's own stress, as each per cent changes the lattice by −0.086%, taken as alike along all axes.", "r2SCAN": -20.2, "its_parts": {"from_the_sites": -18.6, "from_the_lattice": -1.6}}, "relaxation_volume_at_the_reference_from_the_cell's_pressure_r2SCAN_ang3": -4.7, "clean_fault_r2SCAN": {"energy_mJ_per_m2": 670, "expansion_along_the_normal_ang": 0.15, "volume_for_each_site_ang3": 18.16}, "perfect_crystal_r2SCAN": {"space_group": "Im-3m (229)", "unstrained_cell_to_which_the_indices_refer": {"a_ang": 3.304, "b_ang": 3.304, "c_ang": 3.304, "alpha": 90.0, "beta": 90.0, "gamma": 90.0}, "bulk_modulus_at_fixed_shape_and_sites_GPa": 174}, "structures_r2SCAN": {"about": "The atoms are those nearest the guest, in Å from it, with z along the fault's normal.", "cell_ang": [[7.629, -5.395, 0.0], [1.907, 10.79, 0.0], [-1.431, 0.0, 21.181]], "at_a_height_of_-1.25_ang": ["S 0.000 0.000 0.000", "Nb 0.995 1.361 -1.940", "Nb 0.766 -2.409 0.472", "Nb -1.028 -1.342 -1.940", "Nb -0.804 2.419 0.470", "Nb 2.783 0.115 0.417", "Nb -2.819 -0.096 0.409", "Nb 1.878 -1.324 -1.892", "Nb -1.913 1.345 -1.898", "Nb 1.331 -0.029 2.793", "Nb -1.393 0.061 2.795", "Nb 2.015 2.878 0.457", "Nb -2.062 -2.858 0.457", "Nb -0.511 -2.803 2.943", "Nb 0.468 2.818 2.945", "Nb -0.017 0.009 -4.258", "Nb -0.067 -3.996 -1.866", "Nb 0.019 4.016 -1.871", "Nb 3.822 1.354 -1.864", "Nb -3.867 -1.330 -1.860", "Nb 2.327 -2.734 2.882", "Nb -2.377 2.770 2.884", "Nb -3.829 2.704 0.470", "Nb 0.908 -2.667 -4.203", "Nb -0.942 2.685 -4.210", "Nb 2.846 0.008 -4.211", "Nb -2.885 0.012 -4.208", "Nb -4.241 0.023 2.902", "Nb 3.335 2.652 2.995", "Nb 2.815 -3.994 -1.830"], "at_the_reference": ["S 0.000 0.000 0.000", "Nb 0.863 1.239 -2.045", "Nb -1.092 -1.506 -1.925", "Nb 2.703 -0.164 0.373", "Nb -1.077 2.503 0.377", "Nb 0.776 -2.783 0.413", "Nb -2.919 -0.162 0.422", "Nb 0.789 1.138 2.628", "Nb 1.764 -1.487 -1.940", "Nb -2.018 1.186 -1.942", "Nb 1.775 2.532 0.332", "Nb -1.058 -1.453 2.661", "Nb -2.086 -2.911 0.383", "Nb 1.828 -1.521 2.761", "Nb -2.080 1.240 2.764", "Nb -0.123 -0.145 -4.309", "Nb 3.701 1.191 -1.985", "Nb -0.132 3.899 -1.985", "Nb -0.135 -4.182 -1.936", "Nb -3.930 -1.498 -1.933", "Nb 3.684 -2.847 0.398", "Nb 3.683 1.189 2.674", "Nb -0.127 3.878 2.672", "Nb -0.117 -4.178 2.688", "Nb -3.929 -1.485 2.692", "Nb -0.130 -0.150 5.014", "Nb 2.731 -0.155 -4.311", "Nb -1.079 2.546 -4.308", "Nb 2.739 3.901 -1.968", "Nb 0.820 -2.839 -4.268"]}, "notes_on_the_results": {"doubts": ["The guest lies 0.41 Å off its site at the reference, and not every direction was tried at each site. "]}, "run_times": ["r²SCAN relaxation of the perfect crystal, in the DFT code (1 atoms): 10 s on 8 vCPUs (AMD EPYC).", "r²SCAN single points of the perfect crystal, in the DFT code (9 atoms): 92 s on 8 vCPUs (AMD EPYC).", "r²SCAN relaxations and single points along a slip, in the DFT code (9 atoms): 544 s on 16 vCPUs (AMD EPYC).", "a search of a guest's sites and forms on the learned potential PET-MAD (108 atoms): 44 s on 16 vCPUs (AMD EPYC).", "r²SCAN runs of the wide cell without a guest, in the DFT code, 2 runs (108 atoms): 223 to 439 s each on 16 vCPUs (AMD EPYC).", "r²SCAN relaxation and single point of a guest at one site, in the DFT code, 10 runs (108 atoms): 1,851 to 2,958 s each on 16 vCPUs (AMD EPYC, AMD EPYC 9755, Intel Xeon).", "PBEsol search for the perfect crystal's volume, in the DFT code (1 atoms): 4 s on 8 vCPUs (AMD EPYC).", "PBEsol single points on r²SCAN's structures, in the DFT code, 3 runs (108 atoms): 468 to 707 s each on 16 vCPUs (AMD EPYC, AMD EPYC 9755, Intel Xeon 6975P-C).", "RPBE search for the perfect crystal's volume, in the DFT code (1 atoms): 4 s on 8 vCPUs (AMD EPYC).", "RPBE single points on r²SCAN's structures, in the DFT code, 3 runs (108 atoms): 525 to 611 s each on 16 vCPUs (Intel Xeon 6975P-C)."]}